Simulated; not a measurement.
{"formula": "Ba2Zr6O13", "space_group": "C2/m", "property": "plasma frequency and Fermi velocity", "method": {"name": "r²SCAN", "program": "The DFT code and BoltzTraP2 26.3.1", "known_error": "In our tests on 28 metals, its plasma frequencies missed the measured ones by 13% in the median and were mostly too high, most of all in the magnets Fe and FeSn, at 1.7 and 2.6 times the measured."}, "notes": ["BoltzTraP2 interpolated the bands from 513 irreducible k-points. The sums over the Fermi surface are at 300 K, without spin–orbit coupling. The plasma frequency is Drude's, unscreened. All electrons are taken to have one mean free path λ, which isn't calculated. Correlations that make electrons heavier are left out."], "caution": "Some of these results are doubtful; see the notes after them.", "values": {"plasma_frequency_eV": 1.9, "rms_fermi_velocity_1e5_m_per_s": 5.36, "resistivity_times_mean_free_path_1e-16_ohm_m2": 73.7, "lowest_plasma_frequency_eV": 0.15, "highest_plasma_frequency_eV": 3.27, "resistivity_times_mean_free_path_along_best_axis_1e-16_ohm_m2": 24.9, "resistivity_times_mean_free_path_along_worst_axis_1e-16_ohm_m2": null}, "structure": {"cell": {"a": 15.764, "b": 4.173, "c": 9.804, "beta": 96.97}, "sites": [["Ba", "4i", 0.4516, 0, 0.2163], ["Zr", "4i", 0.1207, 0, 0.1038], ["Zr", "4i", 0.1647, 0, 0.447], ["Zr", "4i", 0.2468, 0, 0.777], ["O", "2a", 0, 0, 0], ["O", "4i", 0.066, 0, 0.3022], ["O", "4i", 0.1286, 0, 0.6307], ["O", "4i", 0.169, 0, 0.9194], ["O", "4i", 0.2394, 0, 0.2571], ["O", "4i", 0.2999, 0, 0.5672], ["O", "4i", 0.3804, 0, 0.8783]], "relaxed_in": "r²SCAN", "starting_structure": "a guess, made by putting other elements into another crystal's structure, and relaxing or resizing it with learned potentials"}, "ground_state": {"method": "r²SCAN", "program": "dft", "energy_above_hull_meV_per_atom": 128, "magnetic_order": "none"}, "notes_on_the_results": {"notes": ["The plasma frequency is 3.27 eV along b, 0.35 at 6° from the normal to the bc plane and 0.15 at 6° from c, with a root mean square of 1.90.", "The resistivity times λ is 24.9 × 10⁻¹⁶ Ω m² along b, 1900 at 4° from the normal to the bc plane and 9800 at 4° from c, with a harmonic mean of 73.7. A product of over 999 isn't given as a value, since it is only rough, and the k-mesh's noise can make it far too low.", "A plasma frequency under 0.2 eV may be mostly the k-mesh's noise.", "Its free electrons move almost only along one direction. Such a metal often opens a gap by a Peierls distortion, which needs a larger cell or less symmetry than the relaxation allows.", "The remaining notes are on the crystal's structure and ground state.", "The ground state's Fermi level lies about 1.2 eV above a gap of about 3.5 eV, with 2 electrons between them for every 21 atoms."]}, "run_times": {"this_property": ["r²SCAN single point with band energies, 5 runs (21 atoms, 144 k-points): from 25 s (bands at 69 k-points) to 40 s (bands at 513 k-points) on 16 vCPUs, summing to 2.6 min.", "BoltzTraP2, band interpolation and Boltzmann transport, 3 runs (21 atoms, 4 bands): from 2 s (513 irreducible k-points) to 3 s (209 irreducible k-points) on 4 vCPUs (AMD EPYC), summing to 8 s.", "Together these used 42 vCPU-minutes."]}}